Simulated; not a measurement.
{"formula": "CsLuP2S6", "space_group": "P-1", "property": "effective masses", "method": {"name": "r²SCAN+rVV10 without spin–orbit coupling or phonons, as the bare bands' conductivity masses, averaged over each edge's carriers at 300 K", "program": "The DFT code and BoltzTraP2 26.3.1", "known_error": "In our tests against HSE06 with spin–orbit coupling, r²SCAN's mean masses were 8% off for the electrons of 12 semiconductors and 13% off for the holes of nine, which were mostly too light."}, "notes": ["A carrier's mass is the harmonic mean over directions.", "The distance to the next band is the least at one k-point, among the states within 0.1 eV of the edge.", "A density-of-states mass gives the effective density of states at 300 K, and can lie under the conductivity mass where a band isn't parabolic.", "Coordinates of k are in the reciprocal axes of the conventional cell.", "The remaining notes are on the crystal's structure and ground state.", "The gap in r²SCAN+rVV10 is typically 20 to 30% too narrow, by our tests."], "values": {"electron_mass_mₑ": 0.91, "electron_masses_by_direction_mₑ": {"at 17° from the normal to the ab plane": 0.36, "at 8° from the normal to the bc plane": 3.7, "at 16° from b": 4.7}, "electron_density_of_states_mass_mₑ": 2.2, "effective_density_of_conduction_states_at_300_K_per_cm3": 8.4e+19, "conduction_bottom_at": "near k = (0.33, 0.13, 0.11)", "distance_to_the_next_conduction_band_eV": 0.38, "hole_mass_mₑ": 2.6, "hole_masses_by_direction_mₑ": {"at 12° from a": 1.5, "at 19° from the normal to the ab plane": 2.8, "at 16° from b": 8.6}, "hole_density_of_states_mass_mₑ": 2.3, "effective_density_of_valence_states_at_300_K_per_cm3": 8.9e+19, "valence_top_at": "zone-boundary point k = (0, 0.5, 0.5)", "distance_to_the_next_valence_band_eV": 0.07}, "structure": {"cell": {"a": 6.983, "b": 6.803, "c": 11.722, "alpha": 73.92, "beta": 81.66, "gamma": 87.59}, "sites": [["Cs", "2i", -0.0076, 0.1813, 0.2132], ["Lu", "2i", 0.4583, 0.691, 0.2669], ["P", "2i", 0.1608, 0.5038, 0.5051], ["P", "2i", 0.4741, 0.8457, 0.9895], ["S", "2i", 0.1772, 0.3735, 0.6815], ["S", "2i", 0.2196, 0.7546, 0.0957], ["S", "2i", 0.24, 0.8018, 0.4465], ["S", "2i", 0.2967, 0.3417, 0.3955], ["S", "2i", 0.3117, 0.33, 0.9365], ["S", "2i", 0.4875, 0.8926, 0.8096]], "relaxed_in": "r²SCAN+rVV10", "starting_structure": "a guess, made by putting other elements into another crystal's structure, and relaxing or resizing it with learned potentials"}, "ground_state": {"method": "r²SCAN+rVV10", "program": "dft", "energy_above_hull_meV_per_atom": 0, "magnetic_order": "none"}, "run_times": {"this_property": ["r²SCAN+rVV10 single point with band energies, 6 runs (20 atoms, 24 k-points): from 5 s (bands at 1 k-point) to 51 s (bands at 320 k-points) on 16 vCPUs (Intel Xeon), summing to 2.7 min.", "BoltzTraP2, band interpolation and Boltzmann transport (20 atoms, 6 bands, 570 irreducible k-points): 5 s on 4 vCPUs (AMD EPYC).", "Together these used 44 vCPU-minutes."]}}